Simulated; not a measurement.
{"material": "P4₂/mnm RuO₂(100) on Fd-3m La₂Zr₂O₇(110)", "family": "metals on semiconductors and insulators", "design": {"substrate": "La2Zr2O7", "film": "RuO2", "fit": 1}, "method": "One abrupt interface between two stoichiometric slabs in vacuum, at 0 K, with the film strained to the substrate. Indices are on the axes of each space group's standard setting. Each crystal was relaxed beforehand in r²SCAN+rVV10 in VASP. The learned potential PET-MAD ranked its faces and endings, and with D3 chose the arrangement, and but for magnetic metals and some other magnets set the film's thinning and inner displacements and each slab's far face, which DFT holds as they are. r²SCAN+rVV10 in our DFT code (PAW, 480 eV, dipole correction) relaxed up to 6 Å on each side of the interface, and the same atoms of each slab alone, for up to three pairs of endings. The values are those of the pair with the highest work of separation less the cost of its two cuts, which is the potential's less what the bare slabs gain in DFT. Band edges are those of the unstrained bulk crystals in HSE06, plus any spin–orbit shift from r²SCAN in VASP, lined up by the atoms' potentials in each slab's middle, and followed to the interface along any field there.", "check_against_measurements": {"summary": "The barriers were compared with published measurements on 249 pairs, whatever face was measured and with a pair's two barriers related by its measured gap, and were 0.45 eV off for electrons and 0.53 for holes (root mean square), with the largest misses on wide gaps. Their differences between two substrates under one metal beat predicting none, though for electrons only narrowly without the gaps of over 5 eV, but those between two metals on one substrate didn't: they were 0.44 eV off against 0.38, though 70% of those measured at 0.2 eV or more had the right sign. The works were compared with those of 62 pairs, mostly from liquid drops on ceramics or glass and then raised by 28% (the median by which the solid metals' calculated surface energies exceed their liquids' measured surface tensions), and were 0.76 J/m² too high on average, most of all on nitrides, SiC and diamond, and their differences were worse than predicting none (1.04 against 0.54 J/m²). The dipole is unchecked. Where two metals' barriers were calculated to differ by 0.65 eV or more, the measured difference was typically a third of that, so a ranking of metals is the calculation's, and may not hold in real contacts. The 25 electron barriers that were calculated at 0.6 eV or less, with 1.5 eV or more for holes, were 0.5 eV too low on average. About a fifth of the library was added after this comparison: most of its magnets, ordered alloys and semimetals, every crystal of over 24 atoms, and those with Pr, Nd or a noble gas. Eleven electron barriers with those metals, seven of them Cr's, were then 0.77 eV off, or 0.43 without Cr on BN, which was 2.2 eV too low. Three more were stopped unfinished.", "properties": {"electron barrier": {"bar": "missed, with an error in a change of substrate of 0.63 eV, against a bar of 0.40 and 1.31 for predicting no change", "least_change_taken_as_resolved": "0.65 eV"}, "hole barrier": {"bar": "missed, with an error in a change of substrate of 0.80 eV, against a bar of 0.40 and 1.71 for predicting no change", "least_change_taken_as_resolved": "0.8 eV"}}, "failed": {"a barrier's change between two metals on one substrate": "an error of 0.44 eV, against a bar of 0.40 and 0.38 for predicting no change", "work of separation": "an error in a change of 1.04 J/m², against a bar of 0.45 and 0.54 for predicting no change"}}, "known_limit": "An outer plane is only partly filled on La₂Zr₂O₇(110) (which keeps O₂ of a plane of O₄). Such a face's bare levels may be far from a real surface's, and so may the line-up where the crystals hardly bond. Against measurements of liquid metals on crystals with a gap, this method's works of separation did worse than predicting no change. They are those of ideal, clean faces, and can be many times the measured ones, above all on diamond, SiC and nitrides. Our DFT code often warns that a k-mesh, which is shifted off Γ, lacks the crystal's symmetry. For 107 bulk crystals with that warning, the HSE06 gaps were within 0.1 eV of VASP's. Its effect on the slabs is untested.", "warnings": ["Nothing tests whether the two crystals would react, or whether this interface could be grown. Other faces, endings or oxygen contents can give very different values."], "substrate": {"formula": "La2Zr2O7", "space_group": "Fd-3m", "lattice_lengths_A": [10.784, 10.784, 10.784], "face": "(110)", "cells_in_the_ending": 1, "outer_planes_before_relaxing": "O₂, LaZr at 0.3 Å, O₂ at 0.7 Å, La₂Zr₂O₆ at 2.2 Å", "hse06_gap_eV": 5.55, "r2scan_rvv10_gap_without_spin_orbit_coupling_eV": 4.49, "spin_orbit_coupling_included": true, "bare_ionisation_energy_eV": 6.65, "bare_electron_affinity_eV": 1.1}, "film": {"formula": "RuO2", "space_group": "P4_2/mnm", "lattice_lengths_A": [4.469, 4.469, 3.11], "face": "(100)", "cells_in_the_ending": 1, "outer_planes_before_relaxing": "O, Ru at 0.9 Å, O at 1.7 Å, O at 2.2 Å", "note": "The lattice lengths are the unstrained crystal's, and the bare levels the strained film's.", "bare_work_function_eV": 5.81}, "fit": "6 cells of RuO₂(100) on 1 of La₂Zr₂O₇(110), with [01-2] along [1-10], in 82.2 Å² and 218 atoms; the film is strained by +0.1% and −1.5% in the plane and +0.7% along its normal", "values": {"electron_barrier_eV": 3.18, "hole_barrier_eV": 2.36, "work_of_separation_J_per_m2": 0.95, "shortest_distance_across_A": 1.93, "interface_dipole_eV": 1.53}, "standard_errors": {}, "definitions": {"electron_barrier_eV": "The substrate's conduction edge less the Fermi level.", "hole_barrier_eV": "The Fermi level less the substrate's valence edge.", "work_of_separation_J_per_m2": "The energy to part the interface into two relaxed slabs, with the film still strained.", "shortest_distance_across_A": "The shortest distance between an atom of the substrate and one of the film.", "interface_dipole_eV": "How far joining raises the film's levels against the substrate's, from where a common vacuum level puts them."}, "search": ["the learned potential PET-MAD, with D3's dispersion, relaxed 32 placings, and has a work of separation of 1.00 J/m² for this one", "La₂Zr₂O₇ ends, before relaxing and in one cell of its face, in O₂, LaZr at 0.3 Å, O₂ at 0.7 Å, La₂Zr₂O₆ at 2.2 Å", "RuO₂ ends, before relaxing and in one cell of its face, in O, Ru at 0.9 Å, O at 1.7 Å, O at 2.2 Å"], "other_endings": [], "bonding": "shortest distance across 1.93 Å (Ru–O, the film's atom first); contacts within 1.17 times their covalent radii and 0.7 Å of both atoms' shortest: Ru–O 2.4 per nm² at 1.93–1.94 Å, O–Zr 1.2 per nm² at 2.08 Å, O–La 3.6 per nm² at 2.47–3.01 Å", "structure": {"cell_A": [[7.625, 0.0, 0.0], [0.0, 10.784, 0.0], [0.0, 0.0, 48.0]], "symbols": "O O La Zr O O La La Zr Zr O O O O O O O O O O La La Zr Zr O O O O La La Zr Zr O O O O O O O O O O La La Zr Zr O O O O La La Zr Zr O O O O O O O O O O La La Zr Zr O O O O La La Zr Zr O O O O O O O O O O La La Zr Zr O O O O La La Zr Zr O O O O O O O O La Zr O O O Ru O O Ru O O Ru O O Ru O O Ru O O Ru O O Ru O O Ru O O Ru O O Ru O O Ru O O Ru O O Ru O O Ru O O Ru O O Ru O O Ru O O Ru O O Ru O O Ru O O Ru O O Ru O O Ru O O Ru O O Ru O O Ru O O Ru O O Ru O O Ru O O Ru O O Ru O O Ru O O Ru O O Ru O O Ru O O Ru O", "substrate_atoms": 110, "positions_from_the_learned_potential_A": [[5.93, 8.13, 7.11], [1.7, 8.14, 7.1], [3.81, 9.62, 7.33], [7.62, 9.26, 7.43], [1.49, 0.01, 7.65], [6.13, 0.01, 7.65], [1.93, 6.74, 9.11], [5.7, 6.74, 9.1], [1.81, 1.2, 9.27], [5.82, 1.2, 9.27], [3.81, 8.34, 9.14], [0.0, 5.55, 9.25], [0.0, 2.13, 9.2], [3.81, 0.68, 8.98], [0.0, 8.57, 9.26], [3.81, 5.23, 9.19], [1.6, 10.75, 10.79], [2.25, 2.71, 10.65], [5.37, 2.71, 10.64], [6.03, 10.75, 10.8], [7.62, 4.05, 10.95], [3.81, 9.31, 11.18], [7.62, 9.36, 11.17], [3.81, 4.12, 10.95], [6.03, 8.11, 11.43], [5.38, 5.39, 11.46], [2.24, 5.39, 11.46], [1.6, 8.11, 11.44], [5.72, 1.35, 12.99], [1.91, 1.35, 12.99], [5.72, 6.74, 12.99], [1.91, 6.74, 12.99], [0.0, 2.7, 12.99], [3.81, 0.0, 12.99], [3.81, 7.63, 12.99], [0.0, 5.85, 12.99], [3.81, 3.16, 12.99], [0.0, 10.32, 12.99], [5.39, 5.39, 14.57], [6.05, 8.09, 14.57], [1.58, 8.09, 14.57], [2.23, 5.39, 14.57], [3.81, 9.44, 14.9], [0.0, 4.04, 14.9], [3.81, 4.04, 14.9], [0.0, 9.44, 14.9], [2.23, 2.7, 15.23], [1.58, 0.0, 15.23], [6.05, 0.0, 15.23], [5.39, 2.7, 15.23], [1.91, 6.74, 16.81], [5.72, 6.74, 16.81], [1.91, 1.35, 16.81], [5.72, 1.35, 16.81], [3.81, 8.09, 16.81], [0.0, 5.39, 16.81], [0.0, 2.23, 16.81], [3.81, 0.46, 16.81], [0.0, 8.55, 16.81], [3.81, 4.93, 16.81], [1.58, 0.0, 18.39], [2.23, 2.7, 18.39], [5.39, 2.7, 18.39], [6.05, 0.0, 18.39], [0.0, 4.04, 18.71], [3.81, 9.44, 18.71], [0.0, 9.44, 18.71], [3.81, 4.04, 18.71], [6.05, 8.09, 19.04], [5.39, 5.39, 19.04], [2.23, 5.39, 19.04], [1.58, 8.09, 19.04], [5.72, 1.35, 20.62], [1.91, 1.35, 20.62], [5.72, 6.74, 20.62], [1.91, 6.74, 20.62], [0.0, 2.7, 20.62], [3.81, 0.0, 20.62], [3.81, 7.63, 20.62], [0.0, 5.85, 20.62], [3.81, 3.16, 20.62], [0.0, 10.32, 20.62], [5.41, 5.45, 22.23], [6.01, 8.14, 22.15], [1.56, 8.24, 21.98], [2.3, 5.39, 22.09], [3.72, 9.21, 22.49], [0.07, 4.14, 22.63], [3.82, 4.15, 22.66], [7.61, 9.38, 22.5], [2.19, 2.79, 22.83], [1.65, 0.06, 22.71], [5.99, 0.03, 22.79], [5.42, 2.75, 22.88], [1.98, 6.47, 25.31], [5.77, 6.66, 24.54], [1.83, 1.34, 24.23], [5.78, 1.29, 24.31], [3.75, 8.18, 24.59], [0.13, 5.48, 24.43], [7.62, 2.17, 24.49], [3.79, 1.09, 24.78], [0.03, 8.36, 24.32], [3.82, 5.13, 24.5], [1.51, 10.53, 25.4], [6.0, 10.46, 25.6], [3.7, 9.81, 26.33], [0.04, 9.36, 26.09], [6.9, 7.44, 26.72], [1.83, 8.58, 27.07], [4.78, 10.24, 40.9], [6.38, 10.68, 39.97], [5.66, 9.0, 39.12], [5.65, 0.93, 38.58], [3.88, 0.73, 37.71], [7.2, 9.52, 36.82], [4.66, 10.41, 36.32], [6.42, 10.63, 35.44], [5.61, 9.08, 34.53], [5.62, 0.99, 34.11], [3.88, 0.75, 33.19], [7.22, 9.49, 32.34], [4.69, 10.41, 31.81], [6.48, 10.57, 30.95], [5.69, 8.95, 30.09], [5.74, 0.93, 29.61], [3.94, 0.92, 28.84], [7.11, 9.75, 28.04], [4.78, 4.85, 40.9], [6.38, 5.29, 39.97], [5.66, 3.61, 39.12], [5.65, 6.32, 38.58], [3.88, 6.12, 37.71], [7.2, 4.12, 36.82], [4.66, 5.02, 36.32], [6.42, 5.24, 35.44], [5.61, 3.69, 34.53], [5.62, 6.38, 34.11], [3.86, 6.15, 33.19], [7.19, 4.15, 32.29], [4.65, 5.07, 31.79], [6.4, 5.26, 30.88], [5.61, 3.66, 30.0], [5.61, 6.32, 29.4], [3.77, 6.2, 28.69], [7.33, 3.87, 27.7], [7.32, 1.26, 40.9], [1.3, 1.7, 39.97], [0.58, 0.01, 39.12], [0.56, 2.73, 38.58], [6.43, 2.53, 37.71], [2.12, 0.53, 36.82], [7.2, 1.43, 36.32], [1.33, 1.64, 35.44], [0.53, 0.09, 34.53], [0.53, 2.78, 34.11], [6.41, 2.56, 33.19], [2.13, 0.54, 32.34], [7.2, 1.41, 31.85], [1.32, 1.64, 30.98], [0.65, 0.01, 30.13], [0.55, 2.74, 29.58], [6.39, 2.57, 28.69], [2.33, 0.5, 27.84], [7.32, 6.65, 40.9], [1.3, 7.09, 39.97], [0.58, 5.4, 39.12], [0.56, 8.12, 38.58], [6.43, 7.92, 37.71], [2.12, 5.92, 36.82], [7.2, 6.82, 36.32], [1.33, 7.03, 35.44], [0.53, 5.48, 34.53], [0.53, 8.17, 34.11], [6.41, 7.93, 33.2], [2.1, 5.95, 32.3], [7.17, 6.84, 31.79], [1.31, 7.06, 30.9], [0.53, 5.46, 29.99], [0.54, 8.11, 29.47], [6.36, 7.94, 28.54], [2.24, 5.66, 27.57], [2.24, 3.06, 40.9], [3.84, 3.49, 39.97], [3.12, 1.81, 39.12], [3.11, 4.53, 38.58], [1.34, 4.33, 37.71], [4.66, 2.33, 36.82], [2.12, 3.22, 36.32], [3.87, 3.44, 35.44], [3.07, 1.89, 34.53], [3.07, 4.58, 34.11], [1.32, 4.37, 33.19], [4.66, 2.35, 32.32], [2.11, 3.26, 31.84], [3.86, 3.47, 30.95], [3.07, 1.88, 30.14], [3.08, 4.52, 29.52], [1.28, 4.35, 28.68], [4.85, 2.05, 27.62], [2.24, 8.45, 40.9], [3.84, 8.89, 39.97], [3.12, 7.2, 39.12], [3.11, 9.92, 38.58], [1.34, 9.72, 37.71], [4.66, 7.72, 36.82], [2.12, 8.61, 36.32], [3.87, 8.83, 35.44], [3.07, 7.28, 34.53], [3.07, 9.97, 34.11], [1.34, 9.73, 33.2], [4.65, 7.73, 32.33], [2.11, 8.64, 31.8], [3.92, 8.83, 30.94], [3.08, 7.24, 30.05], [3.22, 9.93, 29.51], [1.39, 9.74, 28.69], [4.54, 7.68, 27.71]], "relaxed_positions_A": [[5.93, 8.13, 7.11], [1.7, 8.14, 7.1], [3.81, 9.62, 7.33], [7.62, 9.26, 7.43], [1.49, 0.01, 7.65], [6.13, 0.01, 7.65], [1.93, 6.74, 9.11], [5.7, 6.74, 9.1], [1.81, 1.2, 9.27], [5.82, 1.2, 9.27], [3.81, 8.34, 9.14], [0.0, 5.55, 9.25], [0.0, 2.13, 9.2], [3.81, 0.68, 8.98], [0.0, 8.57, 9.26], [3.81, 5.23, 9.19], [1.6, 10.75, 10.79], [2.25, 2.71, 10.65], [5.37, 2.71, 10.64], [6.03, 10.75, 10.8], [7.62, 4.05, 10.95], [3.81, 9.31, 11.18], [7.62, 9.36, 11.17], [3.81, 4.12, 10.95], [6.03, 8.11, 11.43], [5.38, 5.39, 11.46], [2.24, 5.39, 11.46], [1.6, 8.11, 11.44], [5.72, 1.35, 12.99], [1.91, 1.35, 12.99], [5.72, 6.74, 12.99], [1.91, 6.74, 12.99], [0.0, 2.7, 12.99], [3.81, 0.0, 12.99], [3.81, 7.63, 12.99], [0.0, 5.85, 12.99], [3.81, 3.16, 12.99], [0.0, 10.32, 12.99], [5.39, 5.39, 14.57], [6.05, 8.09, 14.57], [1.58, 8.09, 14.57], [2.23, 5.39, 14.57], [3.81, 9.44, 14.9], [0.0, 4.04, 14.9], [3.81, 4.04, 14.9], [0.0, 9.44, 14.9], [2.23, 2.7, 15.23], [1.58, 0.0, 15.23], [6.05, 0.0, 15.23], [5.39, 2.7, 15.23], [1.91, 6.74, 16.81], [5.72, 6.74, 16.81], [1.91, 1.35, 16.81], [5.72, 1.35, 16.81], [3.81, 8.09, 16.81], [0.0, 5.39, 16.81], [0.0, 2.23, 16.81], [3.81, 0.46, 16.81], [0.0, 8.55, 16.81], [3.81, 4.93, 16.81], [1.58, 0.0, 18.39], [2.23, 2.7, 18.39], [5.39, 2.7, 18.39], [6.05, 0.0, 18.39], [0.0, 4.04, 18.71], [3.81, 9.44, 18.71], [0.0, 9.44, 18.71], [3.81, 4.04, 18.71], [6.05, 8.09, 19.04], [5.39, 5.39, 19.04], [2.23, 5.39, 19.04], [1.58, 8.09, 19.04], [5.72, 1.35, 20.62], [1.91, 1.35, 20.62], [5.72, 6.74, 20.62], [1.91, 6.74, 20.62], [0.0, 2.7, 20.62], [3.81, 0.0, 20.62], [3.81, 7.63, 20.62], [0.0, 5.85, 20.62], [3.81, 3.16, 20.62], [0.0, 10.32, 20.62], [5.38, 5.42, 22.2], [6.04, 8.13, 22.16], [1.58, 8.15, 22.13], [2.27, 5.47, 22.24], [3.79, 9.27, 22.45], [-0.02, 4.08, 22.59], [3.83, 4.11, 22.61], [7.63, 9.39, 22.5], [2.16, 2.79, 22.82], [1.66, 0.05, 22.72], [5.98, 0.02, 22.81], [5.41, 2.73, 22.86], [2.0, 6.53, 24.6], [5.75, 6.68, 24.54], [1.82, 1.35, 24.24], [5.76, 1.3, 24.33], [3.77, 8.23, 24.57], [0.02, 5.47, 24.38], [7.59, 2.17, 24.52], [3.77, 1.16, 24.81], [-0.0, 8.37, 24.36], [3.85, 5.11, 24.45], [1.5, 10.5, 25.35], [5.95, 10.48, 25.61], [3.65, 9.87, 26.34], [-0.01, 9.4, 26.12], [6.8, 7.6, 26.86], [1.74, 8.86, 27.29], [4.69, 10.56, 40.9], [6.29, 11.0, 39.98], [5.57, 9.32, 39.12], [5.56, 1.25, 38.59], [3.79, 1.05, 37.71], [7.11, 9.83, 36.82], [4.57, 10.73, 36.33], [6.32, 10.94, 35.45], [5.52, 9.39, 34.53], [5.52, 1.3, 34.11], [3.78, 1.08, 33.21], [7.11, 9.84, 32.33], [4.58, 10.74, 31.83], [6.36, 10.93, 30.95], [5.59, 9.29, 30.1], [5.62, 1.26, 29.58], [3.85, 1.23, 28.75], [7.05, 10.04, 28.03], [4.69, 5.17, 40.9], [6.29, 5.61, 39.98], [5.57, 3.92, 39.12], [5.56, 6.64, 38.59], [3.79, 6.44, 37.71], [7.11, 4.44, 36.82], [4.57, 5.34, 36.33], [6.32, 5.55, 35.45], [5.52, 4.0, 34.53], [5.52, 6.69, 34.11], [3.77, 6.47, 33.2], [7.1, 4.47, 32.3], [4.56, 5.38, 31.8], [6.31, 5.57, 30.91], [5.55, 3.97, 30.04], [5.52, 6.62, 29.44], [3.66, 6.52, 28.71], [7.29, 4.21, 27.68], [7.23, 1.58, 40.9], [1.21, 2.01, 39.98], [0.49, 0.33, 39.12], [0.47, 3.05, 38.59], [6.34, 2.85, 37.71], [2.03, 0.85, 36.82], [7.11, 1.74, 36.33], [1.24, 1.96, 35.45], [0.44, 0.41, 34.53], [0.44, 3.1, 34.11], [6.32, 2.88, 33.2], [2.03, 0.87, 32.33], [7.11, 1.75, 31.85], [1.24, 1.96, 30.97], [0.52, 0.34, 30.13], [0.49, 3.06, 29.57], [6.34, 2.92, 28.69], [2.21, 0.8, 27.83], [7.23, 6.97, 40.9], [1.21, 7.4, 39.98], [0.49, 5.72, 39.12], [0.47, 8.44, 38.59], [6.34, 8.24, 37.71], [2.03, 6.24, 36.82], [7.11, 7.13, 36.33], [1.24, 7.35, 35.45], [0.44, 5.8, 34.53], [0.44, 8.49, 34.11], [6.32, 8.26, 33.21], [2.01, 6.26, 32.31], [7.08, 7.16, 31.81], [1.22, 7.37, 30.93], [0.45, 5.78, 30.02], [0.43, 8.43, 29.54], [6.29, 8.24, 28.62], [2.17, 6.0, 27.56], [2.15, 3.37, 40.9], [3.75, 3.81, 39.98], [3.03, 2.13, 39.12], [3.02, 4.84, 38.59], [1.25, 4.64, 37.71], [4.57, 2.64, 36.82], [2.03, 3.54, 36.33], [3.78, 3.75, 35.45], [2.98, 2.2, 34.53], [2.98, 4.9, 34.11], [1.23, 4.69, 33.2], [4.57, 2.67, 32.32], [2.04, 3.58, 31.84], [3.79, 3.76, 30.94], [2.98, 2.16, 30.13], [3.01, 4.82, 29.51], [1.21, 4.72, 28.67], [4.8, 2.42, 27.64], [2.15, 8.76, 40.9], [3.75, 9.2, 39.98], [3.03, 7.52, 39.12], [3.02, 10.24, 38.59], [1.25, 10.03, 37.71], [4.57, 8.04, 36.82], [2.03, 8.93, 36.33], [3.78, 9.15, 35.45], [2.98, 7.6, 34.53], [2.98, 10.29, 34.11], [1.24, 10.06, 33.21], [4.56, 8.05, 32.33], [2.01, 8.96, 31.81], [3.81, 9.15, 30.94], [3.0, 7.57, 30.08], [3.11, 10.26, 29.53], [1.3, 10.07, 28.74], [4.45, 8.05, 27.81]], "largest_force_eV_per_A": 0.058}, "run_times": ["structure search with the learned potential PET-MAD and D3 (218 atoms): 888 s on 16 vCPUs (AMD EPYC).", "r²SCAN+rVV10 potentials and edges of a bulk crystal in our DFT code (22 atoms): 9 s on 16 vCPUs (AMD EPYC).", "HSE06 band edges of a bulk crystal in our DFT code (22 atoms): 13 s on 60 vCPUs (AMD EPYC).", "r²SCAN+rVV10 relaxation of a slab in our DFT code, 3 runs (108 to 218 atoms): 53 to 2,101 s each on 16 vCPUs (AMD EPYC, Intel Xeon).", "r²SCAN+rVV10 single point of a slab in our DFT code (218 atoms): 253 s on 60 vCPUs (AMD EPYC).", "r²SCAN+rVV10 single point of a slab in our DFT code, 2 runs (108 to 110 atoms): 151 to 422 s each on 16 vCPUs (AMD EPYC, Intel Xeon)."]}